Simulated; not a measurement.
{"series": "Fe clusters on bare C54-TiSi₂(001)", "what_changes": "the number of atoms", "about": "These values are gathered from the members' own records, and the series may have further members that aren't given here. A pair of members is compared in the methods that have both. The methods disagree on it if two put it in opposite orders, each by more than any stated margin, and it's otherwise too close to tell if one is within that margin. Signs are counted likewise. A percentage is null where the mean size is within the margin. Agreement between methods doesn't show that they're right.", "quantities": [{"quantity": "energy per atom over the bulk metal, in eV", "methods_and_checks": ["Slab DFT in our DFT code, on the lowest flat and heaped clusters that a search with learned potentials and DFT found. Each semilocal method relaxed those, and any hybrid's or VASP's values are single points. A positive binding is a gain. One that breaks or much stretches a bond of the slab counts as reacted, and is used only where no other was found, or where most clusters react. A cluster is heaped if an atom sits on top of others, or stands over 1.2 Å above one and clearly further from the slab, so an upright one counts. Any other is called flat, and can be tilted, puckered or even three-dimensional. Either may be a saddle. This method missed our own marks against measurements. In r²SCAN+rVV10, dimers' binding on metals had a median error of 47% (0.09 eV; always guessing the measured median gives 34%), too strong in 6 of 14, with the right sign in 10 of 11 changes over 0.1 eV. Lone atoms' binding, nearly all on metals, had a median error of 26% (0.53 eV; always guessing the measured median gives 15%), too strong in 21 of 26, with the right sign in 48 of 62 changes over 0.1 eV. Whether the flat cluster of six is the lower gave the observed wetting in 50 of 59 pairs, and wrongly said 'wets' in 9 and 'does not wet' in 0, while guessing that metals alone are wetted gets 50. No nitride, silica or passivated face was among these. The search can miss a form's lowest cluster, and the slab, its mesh or a sheet's cell can be too small. A search of twice the effort from another seed, on 25 random pairs whose surface mostly stays intact, ended over 0.1 eV lower for 8 of 129 structures and as much higher for 1 (by at most 1.2 eV, or 11% of that one's binding against free atoms). It found 6 forms that the first hadn't, and missed 3. With a denser mesh (and a metal one layer thicker) or a wider sheet, the binding per atom of 12 clusters of four against free atoms moved by at most 0.09 eV (2%). Heaped less flat moved by at most 0.11 eV (10% of its mean size), but for one case whose new search missed the lowest heap, by 2.0 eV."], "members": [{"member": "2 atoms", "note": "The surface reacts, and a lower structure may well have been missed.", "r²SCAN+rVV10": -0.86, "RPBE": -0.98}, {"member": "3 atoms", "note": "The surface reacts, and a lower structure may well have been missed.", "r²SCAN+rVV10": -0.95, "RPBE": -1.01}], "agreement": {"margin": 0.04, "RPBE against r²SCAN+rVV10": {"on_each_member's_sign": {"agree": 2, "disagree": 0}, "on_each_pair's_order": {"agree": 0, "disagree": 0, "too_close_to_tell": 1}, "mean_difference": -0.09, "mean_absolute_difference_as_percent_of_the_mean_size": 9.9, "mean_absolute_difference_in_changes_between_members_as_percent_of_their_mean_size": 66.7}}}]}